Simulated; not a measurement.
{"series": "Local modes of N_O in β-Ga₂O₃, by charge", "what_changes": "the charge", "about": "These values are gathered from the members' own records, and the series may have further members that aren't given here. A pair of members is compared in the methods that have both. The methods disagree on it if two put it in opposite orders, each by more than any stated margin, and it's otherwise too close to tell if one is within that margin. Signs are counted likewise. A percentage is null where the mean size is within the margin. Agreement between methods doesn't show that they're right.", "quantities": [{"quantity": "the harmonic wavenumber of the highest local vibrational mode of the defect's light atoms and their neighbours, in cm⁻¹", "methods_and_checks": ["Plane-wave PAW DFT in VASP, by finite displacements, in cells of 64 to 224 sites. Each method relaxes the defect itself, on one fixed lattice. A mode counts as local only outside the host's phonon bands, so a defect with none may still vibrate faster than one whose mode lies in a gap between them. Another method's value is for the mode that is highest in r²SCAN, though it may not be that method's own highest. It's r²SCAN's value times their ratio, which may be from a smaller cell or fewer k-points. A small v is a vacancy. For modes of heavier atoms, r²SCAN passed a check against 45 measured lines in semiconductors, with none in an oxide. It found no mode for one. Its harmonic values of the rest were 2.0% off on average and 9% at worst, and its changes between defects in one host were 8% off, with the right sign in 269 of the 270 that were over 3%. HSE06 was about 2% off, and PBEsol and RPBE 3 to 4% too low."], "members": [{"member": "-1", "note": "In r²SCAN it lies 5% above the host's phonon bands, but so near them that the longest longitudinal optical waves, which the cell lacks, may reach it. The light atom with the largest share is N (74%), which is nearest to Ga at 1.85 Å and Ga at 1.94 Å.", "r²SCAN": 846.0, "HSE06": 844.0, "PBEsol": 818.0, "RPBE": 834.0}, {"member": "0", "note": "In r²SCAN no such mode was found."}, {"member": "+1", "note": "In r²SCAN no such mode was found."}, {"member": "+2", "note": "In r²SCAN it lies 33% above the host's phonon bands. The light atom with the largest share is N (56%), which is nearest to O at 1.37 Å and Ga at 1.95 Å.", "r²SCAN": 1076.0, "HSE06": 1175.0, "PBEsol": 1105.0, "RPBE": 1061.0}], "agreement": {"margin": 10.0, "all methods": {"on_each_member's_sign": {"agree": 2, "disagree": 0}, "on_each_pair's_order": {"agree": 1, "disagree": 0}}, "HSE06 against r²SCAN": {"on_each_member's_sign": {"agree": 2, "disagree": 0}, "on_each_pair's_order": {"agree": 1, "disagree": 0}, "mean_difference": 48.5, "mean_absolute_difference_as_percent_of_the_mean_size": 5.3, "mean_absolute_difference_in_changes_between_members_as_percent_of_their_mean_size": 43.9}, "PBEsol against r²SCAN": {"on_each_member's_sign": {"agree": 2, "disagree": 0}, "on_each_pair's_order": {"agree": 1, "disagree": 0}, "mean_difference": 0.5, "mean_absolute_difference_as_percent_of_the_mean_size": 3.0, "mean_absolute_difference_in_changes_between_members_as_percent_of_their_mean_size": 24.8}, "RPBE against r²SCAN": {"on_each_member's_sign": {"agree": 2, "disagree": 0}, "on_each_pair's_order": {"agree": 1, "disagree": 0}, "mean_difference": -13.5, "mean_absolute_difference_as_percent_of_the_mean_size": 1.4, "mean_absolute_difference_in_changes_between_members_as_percent_of_their_mean_size": 1.3}}}]}